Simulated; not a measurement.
{"material": "Fm-3m Cs₂TeCl₆(110) on C2/m SrBi₂O₄(100)", "family": "junctions of semiconductors and insulators", "design": {"substrate": "SrBi2O4", "film": "Cs2TeCl6", "fit": 1}, "method": "One abrupt interface between two stoichiometric slabs in vacuum, at 0 K, with the film strained to the substrate. Indices are on the axes of each space group's standard setting. Each crystal was relaxed beforehand in r²SCAN+rVV10 in VASP. The learned potential PET-MAD ranked its faces and endings, and with D3 chose the arrangement, and but for magnetic metals and some other magnets set the film's thinning and inner displacements and each slab's far face, which DFT holds as they are. r²SCAN+rVV10 in our DFT code (PAW, 480 eV, dipole correction) relaxed up to 6 Å on each side of the interface, and the same atoms of each slab alone, for up to three pairs of endings. The values are those of the pair with the highest work of separation less the cost of its two cuts, which is the potential's less what the bare slabs gain in DFT. Band edges are those of the unstrained bulk crystals in HSE06, plus any spin–orbit shift from r²SCAN in VASP, lined up by the atoms' potentials in each slab's middle, and followed to the interface along any field there.", "check_against_measurements": {"summary": "The valence offsets were compared with published measurements on 103 pairs, whatever face was measured, and the conduction offsets on 40, many of them derived from measured gaps. They were 0.91 and 0.93 eV off (root mean square). Half of the valence offsets were within 0.38 eV, but 19 missed by over 1 eV, and the worst by 3.9 eV. Sorted afterwards, those with a face that is said to be made neutral by a partly filled plane, or with a warning of a field, did no better than predicting no change, and those with a gap of over 6 eV were about 1.2 eV off. The work and the dipole are unchecked. About a fifth of the library was added after this comparison: most of its magnets, ordered alloys and semimetals, every crystal of over 24 atoms, and those with Pr, Nd or a noble gas.", "properties": {"valence offset": {"bar": "missed, with a mean error in a change of 0.92 eV, against a bar of 0.35 and 1.76 for predicting no change", "least_change_taken_as_resolved": "0.95 eV"}, "conduction offset": {"bar": "missed, with a mean error in a change of 0.70 eV, against a bar of 0.35 and 1.42 for predicting no change", "least_change_taken_as_resolved": "0.95 eV"}}}, "known_limit": "Our DFT code often warns that a k-mesh, which is shifted off Γ, lacks the crystal's symmetry. For 107 bulk crystals with that warning, the HSE06 gaps were within 0.1 eV of VASP's. Its effect on the slabs is untested.", "warnings": ["Nothing tests how far the two crystals would react in time, or whether this interface could be grown. Other faces, endings or oxygen contents can give very different values."], "caution": "Some of these results are doubtful; see the notes after them.", "substrate": {"formula": "SrBi2O4", "space_group": "C2/m", "lattice_lengths_A": [19.207, 4.337, 6.036], "face": "(100)", "cells_in_the_ending": 1, "outer_planes_before_relaxing": "BiO₂, Bi at 0.4 Å, O at 1.9 Å, O at 2.5 Å", "on_the_relaxed_bare_face": "each element's outermost atom lies at a depth of 0.0 Å for Bi, 0.3 Å for O and 3.1 Å for Sr", "hse06_gap_eV": 3.53, "r2scan_rvv10_gap_without_spin_orbit_coupling_eV": 2.99, "spin_orbit_coupling_included": true, "bare_ionisation_energy_eV": 5.39, "bare_electron_affinity_eV": 1.85}, "film": {"formula": "Cs2TeCl6", "space_group": "Fm-3m", "lattice_lengths_A": [10.383, 10.383, 10.383], "face": "(110)", "cells_in_the_ending": 1, "outer_planes_before_relaxing": "Cl₂, Cs₂TeCl₂ at 1.8 Å (the cut goes through a plane of Cl₄, and leaves it partly filled, with Cl₂)", "on_the_relaxed_bare_face": "each element's outermost atom lies at a depth of 0.0 Å for Cl, 1.7 Å for Te and 1.9 Å for Cs", "note": "The lattice lengths are the unstrained crystal's, and the bare levels the strained film's.", "hse06_gap_eV": 3.19, "r2scan_rvv10_gap_without_spin_orbit_coupling_eV": 2.78, "spin_orbit_coupling_included": true, "bare_ionisation_energy_eV": 6.93, "bare_electron_affinity_eV": 3.75}, "fit": "1 cell of Cs₂TeCl₆(110) on 3 of SrBi₂O₄(100), with [1-10] along [011], in 78.5 Å² and 129 atoms; the film is strained by +2.3% and +0.7% in the plane and −0.7% along its normal", "values": {"valence_offset_eV": -1.45, "conduction_offset_eV": -1.8, "work_of_separation_J_per_m2": 0.15, "shortest_distance_across_A": 3.33, "interface_dipole_eV": 0.09, "alignment": "staggered (type II), with the lower conduction edge in Cs₂TeCl₆ and the higher valence edge in SrBi₂O₄"}, "standard_errors": {}, "definitions": {"valence_offset_eV": "The film's valence edge less the substrate's.", "conduction_offset_eV": "The film's conduction edge less the substrate's.", "work_of_separation_J_per_m2": "The energy to part the interface into two relaxed slabs, with the film still strained.", "shortest_distance_across_A": "The shortest distance between an atom of the substrate and one of the film.", "interface_dipole_eV": "How far joining raises the film's levels against the substrate's, from where a common vacuum level puts them."}, "search": ["the learned potential PET-MAD, with D3's dispersion, relaxed 32 placings, and has a work of separation of 0.17 J/m² for this one", "SrBi₂O₄ ends, before relaxing and in one cell of its face, in BiO₂, Bi at 0.4 Å, O at 1.9 Å, O at 2.5 Å", "Cs₂TeCl₆ ends, before relaxing and in one cell of its face, in Cl₂, Cs₂TeCl₂ at 1.8 Å (the cut goes through a plane of Cl₄, and leaves it partly filled, with Cl₂)"], "other_endings": [], "bonding": "shortest distance across 3.33 Å (Cl–O, the film's atom first); contacts within 1.17 times their covalent radii and 0.7 Å of both atoms' shortest: none", "structure": {"cell_A": [[4.337, 6.036, 0.0], [-8.675, 6.036, 0.0], [0.0, 0.0, 50.4]], "symbols": "Bi O O Bi O O Sr Sr O O Bi O O Bi Bi O O Bi O O Sr Sr O O Bi O O Bi Bi O O Bi O O Sr Sr O O Bi O O Bi Bi O O Bi O O Sr Sr O O Bi O O Bi Bi O O Bi O O Sr Sr O O Bi O O Bi Bi O O Bi O O Sr Sr O O Bi O O Bi Cl Cl Cs Cs Te Cl Cl Cl Cl Cl Cl Cs Cs Te Cl Cl Cl Cl Cl Cl Cs Cs Te Cl Cl Cl Cl Cl Cl Cs Cs Te Cl Cl Cl Cl Cl Cl Cs Cs Te Cl Cl Cl Cl", "substrate_atoms": 84, "positions_from_the_learned_potential_A": [[-2.17, 9.14, 6.66], [-4.33, 9.77, 6.96], [-6.5, 5.21, 7.0], [-4.34, 11.93, 7.08], [-2.17, 8.42, 8.55], [-4.34, 5.84, 9.1], [-4.34, 9.46, 9.72], [-2.17, 6.59, 10.24], [-2.17, 10.22, 10.87], [-4.34, 7.63, 11.41], [-2.17, 10.15, 12.88], [-4.34, 10.83, 13.03], [-2.17, 6.28, 13.03], [-0.0, 6.93, 13.32], [-4.34, 9.82, 16.21], [-2.17, 10.47, 16.5], [-4.34, 11.95, 16.5], [-2.17, 6.6, 16.65], [-4.34, 3.08, 18.12], [-2.17, 6.52, 18.65], [-2.17, 10.18, 19.34], [-4.33, 7.29, 19.82], [-4.37, 10.91, 20.41], [-2.17, 8.31, 20.98], [-4.35, 4.81, 22.43], [-6.5, 5.51, 22.3], [-4.33, 6.97, 22.55], [-2.17, 7.6, 22.89], [2.17, 3.1, 6.66], [0.0, 3.73, 6.96], [2.17, 5.21, 7.0], [-0.0, 5.89, 7.08], [-6.5, 8.42, 8.55], [-4.34, 11.88, 9.1], [0.0, 3.43, 9.72], [-6.5, 6.59, 10.24], [2.17, 4.19, 10.87], [0.0, 1.6, 11.41], [2.17, 4.11, 12.88], [0.0, 4.8, 13.03], [-6.51, 6.28, 13.03], [-4.34, 6.93, 13.32], [0.0, 3.79, 16.21], [2.17, 4.43, 16.5], [0.0, 5.92, 16.5], [-6.51, 6.6, 16.65], [-4.34, 9.12, 18.12], [-6.5, 6.53, 18.66], [2.16, 4.13, 19.3], [-0.0, 1.25, 19.83], [-0.01, 4.87, 20.44], [-6.51, 8.35, 20.96], [-4.34, 10.85, 22.43], [2.17, 5.49, 22.51], [-0.01, 0.93, 22.58], [-6.51, 7.58, 22.84], [-2.17, 3.1, 6.66], [-4.33, 3.73, 6.96], [-2.17, 5.21, 7.0], [-4.34, 5.89, 7.08], [-2.17, 2.38, 8.55], [0.0, 5.84, 9.1], [-4.34, 3.43, 9.72], [2.17, 6.59, 10.24], [-2.17, 4.19, 10.87], [0.0, 7.63, 11.41], [-2.17, 4.11, 12.88], [-4.34, 4.8, 13.03], [2.17, 6.28, 13.03], [-0.0, 0.89, 13.32], [-4.34, 3.79, 16.21], [-2.17, 4.43, 16.5], [-4.34, 5.92, 16.5], [2.17, 6.6, 16.65], [-0.0, 3.08, 18.12], [2.16, 6.53, 18.65], [-2.16, 4.11, 19.3], [-0.01, 7.29, 19.83], [-4.29, 4.86, 20.42], [-2.17, 2.28, 20.98], [0.0, 4.81, 22.45], [-2.17, 5.48, 22.59], [-0.0, 6.96, 22.57], [-2.17, 1.56, 22.88], [-4.35, 8.32, 43.74], [-6.52, 5.32, 43.74], [-3.41, 5.4, 41.9], [1.23, 2.22, 41.89], [-3.26, 9.84, 42.04], [3.33, 5.29, 41.98], [-1.17, 8.36, 41.98], [-6.55, 5.26, 40.17], [-4.31, 8.38, 40.17], [-2.14, 2.35, 40.18], [-0.05, 5.26, 40.18], [3.23, 5.32, 38.35], [-1.08, 8.34, 38.35], [-1.09, 3.81, 38.35], [-3.18, 5.3, 38.34], [1.0, 2.32, 38.35], [-0.05, 5.29, 36.55], [-2.14, 2.32, 36.55], [-4.31, 8.36, 36.49], [-6.55, 5.29, 36.49], [-3.27, 5.32, 34.7], [1.09, 2.3, 34.7], [-3.26, 9.84, 34.7], [3.32, 5.3, 34.7], [-1.17, 8.36, 34.7], [-6.55, 5.29, 32.91], [-4.3, 8.36, 32.91], [-2.14, 2.32, 32.85], [-0.05, 5.29, 32.84], [3.24, 5.32, 31.15], [-1.07, 8.33, 31.12], [-1.1, 3.81, 31.06], [-3.19, 5.28, 31.06], [1.01, 2.34, 31.07], [-0.06, 5.28, 29.19], [-2.14, 2.35, 29.19], [-4.27, 8.38, 29.25], [-6.53, 5.25, 29.24], [-3.36, 5.36, 27.52], [1.18, 2.25, 27.57], [-3.26, 9.85, 27.42], [3.33, 5.28, 27.54], [-1.18, 8.36, 27.41], [-6.53, 5.34, 25.68], [-4.4, 8.32, 25.72]], "relaxed_positions_A": [[-2.17, 9.14, 6.66], [-4.33, 9.77, 6.96], [-6.5, 5.21, 7.0], [-4.34, 11.93, 7.08], [-2.17, 8.42, 8.55], [-4.34, 5.84, 9.1], [-4.34, 9.46, 9.72], [-2.17, 6.59, 10.24], [-2.17, 10.22, 10.87], [-4.34, 7.63, 11.41], [-2.17, 10.15, 12.88], [-4.34, 10.83, 13.03], [-2.17, 6.28, 13.03], [0.0, 6.93, 13.32], [-4.34, 9.82, 16.21], [-2.17, 10.47, 16.5], [-4.34, 11.95, 16.5], [-2.17, 6.6, 16.65], [-4.34, 3.08, 18.12], [-2.17, 6.53, 18.66], [-2.17, 10.17, 19.3], [-4.33, 7.29, 19.81], [-4.37, 10.9, 20.4], [-2.16, 8.33, 21.01], [-4.34, 4.8, 22.41], [-6.5, 5.51, 22.31], [-4.33, 6.96, 22.55], [-2.16, 7.58, 22.91], [2.17, 3.1, 6.66], [0.0, 3.73, 6.96], [2.17, 5.21, 7.0], [-0.0, 5.89, 7.08], [-6.5, 8.42, 8.55], [-4.34, 11.88, 9.1], [0.0, 3.43, 9.72], [-6.5, 6.59, 10.24], [2.17, 4.19, 10.87], [0.0, 1.6, 11.41], [2.17, 4.11, 12.88], [0.0, 4.8, 13.03], [-6.51, 6.28, 13.03], [-4.34, 6.93, 13.32], [0.0, 3.79, 16.21], [2.17, 4.43, 16.5], [0.0, 5.92, 16.5], [-6.51, 6.6, 16.65], [-4.34, 9.12, 18.12], [-6.5, 6.53, 18.66], [2.16, 4.13, 19.27], [-0.0, 1.25, 19.82], [-0.02, 4.87, 20.43], [-6.51, 8.37, 20.99], [-4.33, 10.83, 22.41], [2.17, 5.46, 22.54], [-0.0, 0.92, 22.57], [-6.5, 7.57, 22.85], [-2.17, 3.1, 6.66], [-4.33, 3.73, 6.96], [-2.17, 5.21, 7.0], [-4.34, 5.89, 7.08], [-2.17, 2.38, 8.55], [0.0, 5.84, 9.1], [-4.34, 3.43, 9.72], [2.17, 6.59, 10.24], [-2.17, 4.19, 10.87], [0.0, 7.63, 11.41], [-2.17, 4.11, 12.88], [-4.34, 4.8, 13.03], [2.17, 6.28, 13.03], [0.0, 0.89, 13.32], [-4.34, 3.79, 16.21], [-2.17, 4.43, 16.5], [-4.34, 5.92, 16.5], [2.17, 6.6, 16.65], [0.0, 3.08, 18.12], [2.16, 6.54, 18.66], [-2.16, 4.11, 19.27], [-0.0, 7.29, 19.83], [-4.28, 4.86, 20.41], [-2.16, 2.3, 21.03], [0.0, 4.79, 22.43], [-2.17, 5.46, 22.64], [0.0, 6.95, 22.57], [-2.17, 1.53, 22.9], [-4.35, 8.32, 43.68], [-6.52, 5.32, 43.69], [-3.41, 5.39, 41.84], [1.23, 2.21, 41.83], [-3.26, 9.84, 41.99], [3.32, 5.28, 41.92], [-1.17, 8.35, 41.92], [-6.55, 5.26, 40.12], [-4.31, 8.38, 40.11], [-2.14, 2.35, 40.13], [-0.05, 5.26, 40.13], [3.23, 5.31, 38.29], [-1.08, 8.34, 38.29], [-1.1, 3.8, 38.29], [-3.18, 5.29, 38.29], [1.0, 2.32, 38.29], [-0.05, 5.29, 36.5], [-2.14, 2.32, 36.5], [-4.31, 8.36, 36.44], [-6.56, 5.29, 36.44], [-3.28, 5.31, 34.64], [1.09, 2.3, 34.65], [-3.26, 9.84, 34.65], [3.32, 5.29, 34.64], [-1.17, 8.36, 34.65], [-6.56, 5.29, 32.85], [-4.31, 8.35, 32.85], [-2.14, 2.32, 32.79], [-0.05, 5.29, 32.79], [3.24, 5.3, 31.01], [-1.09, 8.34, 31.0], [-1.1, 3.8, 31.0], [-3.19, 5.27, 31.02], [1.0, 2.33, 31.02], [-0.05, 5.27, 29.17], [-2.14, 2.34, 29.17], [-4.31, 8.36, 29.24], [-6.53, 5.28, 29.22], [-3.4, 5.36, 27.42], [1.19, 2.22, 27.46], [-3.27, 9.83, 27.38], [3.33, 5.3, 27.41], [-1.19, 8.34, 27.38], [-6.55, 5.28, 25.64], [-4.41, 8.33, 25.71]], "largest_force_eV_per_A": 0.023}, "notes_on_the_results": {"warnings": ["Cs₂TeCl₆'s bare levels, and so the dipole, are those of its partly filled plane, and may be far from a real surface's. So may the line-up, where the crystals hardly bond."]}, "run_times": ["structure search with the learned potential PET-MAD and D3 (129 atoms): 371 s on 16 vCPUs (AMD EPYC).", "r²SCAN+rVV10 potentials and edges of a bulk crystal in our DFT code, 2 runs (9 to 14 atoms): 7 to 9 s each on 16 vCPUs (AMD EPYC).", "HSE06 band edges of a bulk crystal in our DFT code, 2 runs (9 to 14 atoms): 10 to 13 s each on 16 vCPUs (AMD EPYC).", "r²SCAN+rVV10 relaxation of a slab in our DFT code, 3 runs (45 to 129 atoms): 51 to 456 s each on 16 vCPUs (Intel Xeon).", "r²SCAN+rVV10 single point of a slab in our DFT code, 3 runs (45 to 129 atoms): 58 to 160 s each on 16 vCPUs (Intel Xeon)."]}